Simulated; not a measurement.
{"film": "amorphous In–Ga–Zn oxide (In:Ga:Zn = 2:1:3)", "defect": "an oxygen vacancy", "series": "Oxygen vacancies in amorphous In–Ga–Zn oxide (In:Ga:Zn = 2:1:3), from site to site", "method": "Plane-wave PAW DFT in our DFT code, at the one k-point (¼, ¼, ¼) and at the film's own fixed lattice. r²SCAN found the structures, with the middle of a smooth cutoff at 330 eV in the searches and then at 540 eV. HSE06, DD-PBE0 and HISS are single points at those structures, at 510 eV. DD-PBE0 has 1/ε∞ = 0.26 of exact exchange, by the film's calculated ε∞, and HISS is a double range-separated hybrid. An even number of electrons was relaxed without spin, and then tested for a lower magnetic state in r²SCAN, but in the hybrids only at saddles with a narrow gap. \"HSE06, relaxed\" is no single point, but has each structure converged again in HSE06. At each charge DFT relaxed starting structures about the site, and for a full shell that stayed there a learned potential proposed more. The lowest form at the site was taken, which needn't be the lowest in the cell. Where hops were searched, it then settled, step by step, into any lower minimum that it reaches with its electrons kept, either over less than 0.2 eV or, if that minimum is no hop away, by a way no higher than its lowest hop. Values are for the settled form unless they say otherwise. A vacancy lies at that O site of the perfect film which is left over when all O are matched to those by the least movement, so it can move while trapped electrons stay on some of the same metals. An ionised one often settles at another site, and its main level then includes that move. Annealing, which wasn't done, would let an ionised one find lower sites and the glass close up further about it, and so raise its levels. A hop moves an O or H by over 1.5 Å to another site, or changes what an H is bonded to. It keeps any trapped electrons at every minimum and saddle on its way, and in r²SCAN has a barrier back of at least 0.15 eV. Its barrier is r²SCAN's highest saddle over the start, with no zero-point energy or correction for images. Where it has several, those within 0.1 eV of that one were tested too, and some lower ones, as where its prefactor is large. Its rate adds the waiting time over any of them that lengthens the wait by a quarter or more in some method. An untested one may still be the slowest. A rate is along that one way, and counts no time in any minimum but the start. A hop's end may fall further. A single hop may be undone, so these aren't the activation energies of diffusion. Climbing-image nudged elastic bands (NEBs) ran towards the likeliest neighbouring minima. A saddle was sought at each hump, and any that converged was relaxed down both sides, until saddles, or NEBs with no hump, joined the two ends, or a few rounds had run. The lowest hops found are given, with each sort of end in turn. Rates are from harmonic transition-state theory with quantum modes and no thermal expansion, times Skodje and Truhlar's tunnelling factor for a parabolic barrier. A prefactor is one saddle's rate divided by exp(−barrier/kT), so it includes the zero-point energy, which the barrier leaves out. Every method's rate has r²SCAN's prefactor, in which any other mode within 15 cm⁻¹ of zero counts as 15. The modes are the whole cell's, at the lower cutoff. Structures and charges are r²SCAN's. In, Ga and Zn count as bonded to O within 2.65, 2.35 and 2.5 Å, and to H within 2.45, 2.2 and 2.25. A bond to O is broken or made if it passes that by 0.15 Å on both sides. Coordinates are in Å from the O, the vacant site, the H or the middle of two H.", "film's_making": "The film is modelled by 7 cubic, periodic and stoichiometric cells of 162 atoms, with no surface and no hydrogen of their own. A learned potential cooled each from a melt, at 10 K/ps from 1,900 to 700 K, at no pressure. 3 more of this film's cells were dropped for beginning to crystallise. r²SCAN relaxed the cells to zero pressure, though a cube keeps a shear stress of about 1 GPa, and aged them: it put a vacancy (neutral, and +2) or a proton at each O, or a hydride beside each metal atom, relaxed, undid that and relaxed again, and kept any form that was over 0.04 eV lower with no O–O or metal–metal bond. A wider search can still find lower ones. A sputtered or ALD film isn't made so, and its structure may differ.", "known_errors": "At 34 sites r²SCAN's search was repeated with twice the effort and another seed. Of their 50 lowest barriers, 37 stayed within 0.05 eV. The rest moved by a median of 24%, and three several-fold, mostly as the defect began in another form. At the full cutoff and with opposite finite differences, 12 hops' r²SCAN prefactors moved by 0.08 of a decade (root mean square; 20%), but the harmonic approximation itself wasn't tested. Converged again in cells eight times as large, in r²SCAN at the lower cutoff, 61 barriers moved by 0.10 eV (root mean square; 12% of their mean), and most where the defect rearranges the film widely. Nine more had saddles whose filled level lay over r²SCAN's conduction edge or within 0.3 eV of it, and at least four of those ionised. Even with their electrons kept at the defect, the nine fell by 25% on average (17% in HSE06 at those structures), and two by over 75%. At the same structures, 31 r²SCAN barriers differed in VASP by 0.05 eV (root mean square; 6%). Against the RPA at the same structures, 36 barriers of defects with H were on average 12% lower in r²SCAN, and 7 to 8% in HSE06 and DD-PBE0, while HISS's scattered by 12%. For 24 of bare vacancies, the root mean square difference was 5% in HSE06 and DD-PBE0, 10% in r²SCAN and 14% in HISS. ", "lab_check": "We found no measured barrier or rate that is known to be this defect's, so these values are unchecked. Models of films' anneals and transistors' drift that were built on like calculations have missed their tests against measurements.", "cell": {"atoms": "In24 Ga12 Zn36 O90", "side_Å": 12.69, "film's_density_g/cm³": 6.06}, "site": "cell 3, site 74 (In2GaZn), an O that was chosen at random, apart from its cell's others", "charges": [{"charge": "+2", "start": {"vacant_O_site_in_the_perfect_film,_which_isn't_the_chosen_one": {"its_metals_(and_how_many_O_each_has)": "Zn at 1.90 Å (4 O), Zn at 1.98 Å (4 O), Zn at 2.00 Å (4 O), Ga at 2.11 Å (5 O)", "Bader_charge_e": -1.29, "electron's_potential_energy_over_the_mean_at_O_eV": 0.13}}, "search": "24 relaxations at neighbouring places, 56 NEBs and 72 saddles, after pooling with another search in this cell", "hops": [{"hop": "the vacancy moves", "saddles_on_the_way": 3, "at_the_highest": "a rearrangement on the way", "film's_change": {"furthest_move": "O by 1.62 Å", "move_over_0.5_Å": "3 O and 2 Zn", "bonds_broken": "3 Zn–O", "bonds_made": "1 In–O and 2 Zn–O"}, "saddle": {"its_unstable_mode_moves_most": "O", "moving_O's_metals": "Zn at 1.80 Å (3 O), Zn at 2.05 Å (5 O), In at 2.28 Å (6 O), Zn at 2.48 Å (4 O)", "atoms_within_3.5_Å_of_the_moving_O_xyz": "O 0.00 0.00 0.00; Zn -1.59 -0.73 -0.41; Zn 1.90 -0.71 0.34; In 0.81 2.12 -0.21; Zn -0.06 -0.26 2.47; O 1.98 1.10 1.23; Zn 0.62 -0.16 -2.52; O 1.71 1.30 -2.07; O 1.35 -1.52 2.31; O 1.58 -2.73 -0.13; O -1.10 2.79 -1.11; O -3.11 0.32 -1.07; Zn -2.69 2.00 -0.29; O -2.77 -2.06 0.20", "imaginary_wavenumber_cm⁻¹": 144}, "end": {"metals_about_the_emptied_site": "InZn3"}, "end_over_the_start_eV": {"r²SCAN": 0.08, "HSE06": 0.12, "DD-PBE0": 0.11, "HISS": 0.04, "HSE06, relaxed": 0.12}, "barrier_eV": {"r²SCAN": 0.31, "HSE06": 0.34, "DD-PBE0": 0.33, "HISS": 0.29, "HSE06, relaxed": 0.35}, "barrier's_range_across_methods": {"eV": 0.06, "percent_of_their_mean": 19}, "zero-point_change_eV": 0.03, "other_saddles_that_slow_it": [{"over_r²SCAN's_highest_eV": {"r²SCAN": -0.04, "HSE06": -0.05, "DD-PBE0": -0.05, "HISS": -0.06}, "imaginary_wavenumber_cm⁻¹": 101, "zero-point_change_eV": 0.03, "prefactor_THz": {"100 °C": 0.36, "250 °C": 0.42, "400 °C": 0.45}}, {"over_r²SCAN's_highest_eV": {"r²SCAN": -0.06, "HSE06": -0.06, "DD-PBE0": -0.05, "HISS": 0.03}, "imaginary_wavenumber_cm⁻¹": 124, "zero-point_change_eV": -0.02, "prefactor_THz": {"100 °C": 3.0, "250 °C": 2.8, "400 °C": 2.7}}], "rates": {"100 °C": {"prefactor_THz": 0.45, "log10_of_the_rate_per_second": {"r²SCAN": 7.3, "HSE06": 7.0, "DD-PBE0": 7.0, "HISS": 7.6, "HSE06, relaxed": 6.9}, "range_in_decades": 0.7}, "250 °C": {"prefactor_THz": 0.52, "log10_of_the_rate_per_second": {"r²SCAN": 8.5, "HSE06": 8.3, "DD-PBE0": 8.3, "HISS": 8.7, "HSE06, relaxed": 8.2}, "range_in_decades": 0.5}, "400 °C": {"prefactor_THz": 0.56, "log10_of_the_rate_per_second": {"r²SCAN": 9.2, "HSE06": 9.0, "DD-PBE0": 9.0, "HISS": 9.4, "HSE06, relaxed": 8.9}, "range_in_decades": 0.4}}, "notes": ["Its rates count the other saddles given too, while the barrier and the prefactor beside them are those of r²SCAN's highest alone. A height over it is from single points at both saddles, as the search left them, with spin tested only at a narrow gap. Relaxed HSE06 takes HSE06's."]}, {"hop": "the vacancy moves", "saddles_on_the_way": 3, "film's_change": {"furthest_move": "O by 2.09 Å", "move_over_0.5_Å": "3 O and 1 Zn", "bonds_broken": "1 In–O and 2 Zn–O", "bonds_made": "1 In–O and 2 Zn–O"}, "saddle": {"its_unstable_mode_moves_most": "O", "moving_O's_metals": "Zn at 1.81 Å (3 O), Zn at 1.97 Å (4 O), In at 2.10 Å (6 O)", "atoms_within_3.5_Å_of_the_moving_O_xyz": "O 0.00 0.00 0.00; Zn -0.61 -0.91 -1.44; Zn 0.97 -1.03 1.37; In -0.36 1.67 1.23; O 0.93 0.53 2.56; O 2.69 -1.08 0.40; Zn -2.55 -1.02 1.07; O -1.95 0.31 2.22; Zn 2.95 0.70 -0.46; O 0.54 -2.48 -1.74; O 0.44 -2.95 1.19; O -2.16 2.45 0.24; O 0.71 3.20 0.06; O -2.11 -0.86 -2.49; O -0.82 1.88 -2.69", "imaginary_wavenumber_cm⁻¹": 129}, "end": {"metals_about_the_emptied_site": "In2Zn2"}, "end_over_the_start_eV": {"r²SCAN": -0.13, "HSE06": -0.16, "DD-PBE0": -0.16, "HISS": -0.22, "HSE06, relaxed": -0.17}, "barrier_eV": {"r²SCAN": 0.47, "HSE06": 0.47, "DD-PBE0": 0.47, "HISS": 0.43, "HSE06, relaxed": 0.47}, "barrier's_range_across_methods": {"eV": 0.05, "percent_of_their_mean": 10}, "zero-point_change_eV": 0.03, "rates": {"100 °C": {"prefactor_THz": 0.68, "log10_of_the_rate_per_second": {"r²SCAN": 5.5, "HSE06": 5.5, "DD-PBE0": 5.5, "HISS": 6.1, "HSE06, relaxed": 5.5}, "range_in_decades": 0.6}, "250 °C": {"prefactor_THz": 0.8, "log10_of_the_rate_per_second": {"r²SCAN": 7.4, "HSE06": 7.4, "DD-PBE0": 7.4, "HISS": 7.8, "HSE06, relaxed": 7.4}, "range_in_decades": 0.4}, "400 °C": {"prefactor_THz": 0.86, "log10_of_the_rate_per_second": {"r²SCAN": 8.4, "HSE06": 8.4, "DD-PBE0": 8.4, "HISS": 8.7, "HSE06, relaxed": 8.4}, "range_in_decades": 0.3}}}, {"hop": "the vacancy moves", "saddles_on_the_way": 2, "film's_change": {"furthest_move": "O by 2.20 Å", "move_over_0.5_Å": "4 O and 1 Ga", "bonds_broken": "2 In–O, 1 Ga–O and 1 Zn–O", "bonds_made": "1 In–O, 1 Ga–O and 2 Zn–O"}, "saddle": {"its_unstable_mode_moves_most": "O", "moving_O's_metals": "Ga at 1.81 Å (4 O), Zn at 1.94 Å (5 O), In at 2.39 Å (5 O)", "atoms_within_3.5_Å_of_the_moving_O_xyz": "O 0.00 0.00 0.00; Ga -0.75 1.36 -0.93; Zn 1.79 -0.74 -0.14; In -0.62 -2.29 -0.29; Ga -0.54 1.17 2.10; O 0.86 -2.32 1.14; O -0.96 2.54 0.54; O -2.51 0.88 -1.09; O -2.19 0.40 2.05; O 2.87 0.66 -1.37; O 0.08 2.39 -2.22; O 3.06 -0.25 1.15; O 0.65 0.26 3.21; O -0.64 -2.34 -2.31; O -2.36 -2.33 0.74; Ga -3.33 0.63 0.57; O 2.28 -2.34 -1.25", "imaginary_wavenumber_cm⁻¹": 125}, "end": {"metals_about_the_emptied_site": "In2GaZn"}, "end_over_the_start_eV": {"r²SCAN": -0.11, "HSE06": -0.11, "DD-PBE0": -0.11, "HISS": -0.13, "HSE06, relaxed": -0.12}, "barrier_eV": {"r²SCAN": 0.82, "HSE06": 0.84, "DD-PBE0": 0.84, "HISS": 0.87, "HSE06, relaxed": 0.84}, "barrier's_range_across_methods": {"eV": 0.06, "percent_of_their_mean": 7}, "zero-point_change_eV": 0.0, "rates": {"100 °C": {"prefactor_THz": 3.0, "log10_of_the_rate_per_second": {"r²SCAN": 1.5, "HSE06": 1.2, "DD-PBE0": 1.2, "HISS": 0.7, "HSE06, relaxed": 1.1}, "range_in_decades": 0.8}, "250 °C": {"prefactor_THz": 3.1, "log10_of_the_rate_per_second": {"r²SCAN": 4.6, "HSE06": 4.4, "DD-PBE0": 4.4, "HISS": 4.1, "HSE06, relaxed": 4.4}, "range_in_decades": 0.6}, "400 °C": {"prefactor_THz": 3.2, "log10_of_the_rate_per_second": {"r²SCAN": 6.4, "HSE06": 6.3, "DD-PBE0": 6.2, "HISS": 6.0, "HSE06, relaxed": 6.2}, "range_in_decades": 0.4}}}]}, {"charge": "0", "start": {"vacant_O_site_in_the_perfect_film": {"its_metals_(and_how_many_O_each_has)": "Ga at 1.95 Å (5 O), Zn at 2.04 Å (4 O), In at 2.10 Å (5 O), In at 2.49 Å (5 O)", "Bader_charge_e": -1.29, "electron's_potential_energy_over_the_mean_at_O_eV": -0.29}, "trapped_electrons": {"of_the_highest_filled_level": "In with 4 O has 18% (and gains 0.71 e), Zn with 3 O has 11% (and gains 0.24 e), Ga with 4 O has 6% (and gains 0.22 e)", "closest_of_those_metals": "In–Zn at 2.77 Å, against 3.31 in the perfect film"}}, "search": "14 relaxations at neighbouring places, 11 NEBs and 12 saddles", "ionising": "It can give electrons to the conduction band. In r²SCAN the lowest such way found has its top 0.80 eV over the start. That is only an upper bound, and has no rate, since the band lies well over its true edge at this k-point. That way is lower than any hop that was found at this charge, so in r²SCAN it would probably ionise first.", "hops": [{"hop": "the vacancy moves", "saddles_on_the_way": 1, "film's_change": {"furthest_move": "O by 2.19 Å", "move_over_0.5_Å": "1 O", "bonds_broken": "1 In–O and 1 Zn–O", "bonds_made": "1 In–O and 3 Zn–O"}, "saddle": {"its_unstable_mode_moves_most": "O", "moving_O's_metals": "Zn at 2.07 Å (4 O), Zn at 2.07 Å (4 O), In at 2.08 Å (4 O), In at 2.50 Å (5 O)", "atoms_within_3.5_Å_of_the_moving_O_xyz": "O 0.00 0.00 0.00; Zn -1.07 -0.01 1.77; Zn 1.75 1.10 0.00; In 0.32 -1.70 -1.17; In -2.15 0.97 -0.81; O -2.77 -0.07 0.93; O -0.20 1.52 2.56; In 1.65 -1.59 1.91; O 2.68 0.15 1.42; O 1.90 -2.49 -0.08; O 1.86 1.99 -1.71; Zn 0.15 1.71 -2.79; O -1.79 2.74 0.33; O -1.48 -2.58 -1.53", "imaginary_wavenumber_cm⁻¹": 170}, "end": {"trapped_electrons": {"of_the_highest_filled_level": "In with 4 O has 18% (and gains 0.60 e), Zn with 3 O has 17% (and gains 0.44 e)", "closest_of_those_metals": "In–Zn at 2.78 Å, against 3.29 in the perfect film"}, "metals_about_the_emptied_site": "In2Zn"}, "end_over_the_start_eV": {"r²SCAN": 0.8, "HSE06": 0.79, "DD-PBE0": 0.79, "HISS": 0.83, "HSE06, relaxed": 0.78}, "barrier_eV": {"r²SCAN": 1.42, "HSE06": 1.61, "DD-PBE0": 1.68, "HISS": 1.92, "HSE06, relaxed": 1.62}, "barrier's_range_across_methods": {"eV": 0.5, "percent_of_their_mean": 30}, "zero-point_change_eV": -0.05, "rates": {"100 °C": {"prefactor_THz": 170.0, "log10_of_the_rate_per_second": {"DD-PBE0": -8.4, "HISS": -11.7, "HSE06, relaxed": -7.7}, "range_in_decades": 4.0}, "250 °C": {"prefactor_THz": 150.0, "log10_of_the_rate_per_second": {"DD-PBE0": -2.0, "HISS": -4.3, "HSE06, relaxed": -1.5}, "range_in_decades": 2.8}, "400 °C": {"prefactor_THz": 140.0, "log10_of_the_rate_per_second": {"DD-PBE0": 1.6, "HISS": -0.2, "HSE06, relaxed": 2.0}, "range_in_decades": 2.2}}, "notes": ["At the saddle, in r²SCAN and HSE06, the highest filled level lies over the conduction edge or within 0.3 eV of it, so in a larger cell the band may take its electrons.", "At the saddle, in HSE06, DD-PBE0 and HISS, two electrons are unpaired, though the structure was found without spin.", "At the saddle, the program warns of gap_may_close in HSE06."]}]}], "note_on_the_runs": "A run of rough relaxations has up to four, with the time of all and the steps of the longest.", "run_times": ["rough r²SCAN relaxations of a search, in our DFT code, 14 runs (161 atoms): 194 to 878 s each on 4 vCPUs (AMD EPYC, Intel Xeon).", "rough r²SCAN bands, with their saddles and descents, in our DFT code, 40 runs (161 atoms): 174 to 2,405 s each on 8 vCPUs (AMD EPYC, AMD EPYC 9755, Intel Xeon).", "rough r²SCAN bands, with their saddles and descents, in our DFT code, 27 runs (161 atoms): 356 to 7,294 s each on 4 vCPUs (AMD EPYC, Intel Xeon).", "a rough r²SCAN saddle and its descents, in our DFT code, 2 runs (161 atoms): 288 to 415 s each on 4 vCPUs (AMD EPYC 9755).", "r²SCAN saddle search and single point, in our DFT code, 5 runs (161 atoms): 182 to 744 s each on 8 vCPUs (AMD EPYC, AMD EPYC 9755, Intel Xeon).", "single points in HSE06, DD-PBE0, HISS, with the search for lower states, in our DFT code, 8 runs (161 atoms): 36 to 277 s each on one H100.", "HSE06 saddle search and single point, in our DFT code, 4 runs (161 atoms): 27 to 38 s each on one H100.", "r²SCAN relaxation and single point, in our DFT code, 4 runs (161 atoms): 146 to 340 s each on 8 vCPUs (AMD EPYC, Intel Xeon).", "HSE06 relaxation and single point, in our DFT code, 4 runs (161 atoms): 22 to 33 s each on one H100.", "the whole cell's rough r²SCAN force constants, by finite differences, in our DFT code, 8 runs (161 atoms): 158 to 224 s each on one H100.", "single points in r²SCAN, HSE06, DD-PBE0, HISS, with the search for lower states, in our DFT code, 3 runs (161 atoms): 45 to 73 s each on one H100."]}